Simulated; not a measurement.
{"formula": "Cs3Nb5O14", "space_group": "P31m", "property": "band gap", "method": {"name": "HSE06, without phonons or spin–orbit coupling, but for the values that name the coupling", "program": "dft"}, "structure": {"cell": {"a": 9.326, "c": 5.644}, "sites": [["Cs", "3c", 0.3807, 0, 0], ["Nb", "2b", "1/3", "2/3", 0.4864], ["Nb", "3c", 0.7704, 0, 0.5029], ["O", "2b", "1/3", "2/3", 0.7988], ["O", "3c", 0.1689, 0, 0.4458], ["O", "3c", 0.7447, 0, 0.8082], ["O", "6d", 0.1674, 0.7089, 0.3798]], "relaxed_in": "r²SCAN", "starting_structure": "a guess, made by putting other elements into a known structure and scaling its cell"}, "values": {"band_gap_eV": 5.19, "gap_type": "indirect", "valence_top_at": "L", "conduction_bottom_at": "Γ", "least_direct_gap_eV": 5.36, "least_direct_gap_at": "Γ", "band_gap_with_spin_orbit_eV": 5.16}, "ground_state": {"method": "r²SCAN", "program": "dft", "energy_above_hull_meV_per_atom": 68, "band_gap_eV": 4.14, "magnetic_order": "none"}, "notes_on_the_results": {"notes": ["The gap with spin–orbit coupling is HSE06's, less the 0.03 eV that the coupling takes from the gap in r²SCAN on this structure."], "on_the_method": {"known_error": "In our tests on 35 oxides of early transition metals to which it gave over 4 eV, HSE06's gap was always wider than the measured one, mostly an edge of absorption, by 1.0 eV on average."}}, "run_times": {"this_property": ["HSE06 single point (22 atoms, 16 k-points): 27 s on 16 vCPUs (Intel Xeon).", "r²SCAN+SOC single point with band energies (22 atoms, 36 k-points, with a search for the band edges over many further k-points): 1.9 min on 16 vCPUs (Intel Xeon).", "Together these used 38 vCPU-minutes.", "Of these, the runs added for a study of the band edges with spin–orbit coupling (methods run: r²SCAN+SOC) used 30 vCPU-minutes.", "A calculation may also rest on runs that weren't added for it."]}}